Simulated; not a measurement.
{"material": "P3₁21 Se(10-10) on P-4m2 AlGaAs₂(100) [zincblende (110)]", "family": "junctions of semiconductors and insulators", "design": {"substrate": "AlGaAs2", "film": "Se", "fit": 1}, "method": "One abrupt interface between two stoichiometric slabs in vacuum, at 0 K, with the film strained to the substrate. Indices are on the axes of each space group's standard setting. Each crystal was relaxed beforehand in r²SCAN+rVV10 in VASP. The learned potential PET-MAD ranked its faces and endings, and with D3 chose the arrangement, and but for magnetic metals and some other magnets set the film's thinning and inner displacements and each slab's far face, which DFT holds as they are. r²SCAN+rVV10 in our DFT code (PAW, 480 eV, dipole correction) relaxed up to 6 Å on each side of the interface, and the same atoms of each slab alone, for up to three pairs of endings. The values are those of the pair with the highest work of separation less the cost of its two cuts, which is the potential's less what the bare slabs gain in DFT. Band edges are those of the unstrained bulk crystals in HSE06, plus any spin–orbit shift from r²SCAN in VASP, lined up by the atoms' potentials in each slab's middle, and followed to the interface along any field there.", "check_against_measurements": {"summary": "The valence offsets were compared with published measurements on 103 pairs, whatever face was measured, and the conduction offsets on 40, many of them derived from measured gaps. They were 0.91 and 0.93 eV off (root mean square). Half of the valence offsets were within 0.38 eV, but 19 missed by over 1 eV, and the worst by 3.9 eV. Sorted afterwards, those with a face that is said to be made neutral by a partly filled plane, or with a warning of a field, did no better than predicting no change, and those with a gap of over 6 eV were about 1.2 eV off. The work and the dipole are unchecked. About a fifth of the library was added after this comparison: most of its magnets, ordered alloys and semimetals, every crystal of over 24 atoms, and those with Pr, Nd or a noble gas.", "properties": {"valence offset": {"bar": "missed, with a mean error in a change of 0.92 eV, against a bar of 0.35 and 1.76 for predicting no change", "least_change_taken_as_resolved": "0.95 eV"}, "conduction offset": {"bar": "missed, with a mean error in a change of 0.70 eV, against a bar of 0.35 and 1.42 for predicting no change", "least_change_taken_as_resolved": "0.95 eV"}}}, "warnings": ["Under this face, AlGaAs₂'s ordered cell has planes with unlike shares of Ga and Al, where a random alloy's are alike. So its bare levels and the values belong to this ordering and ending, and needn't be the alloy's.", "AlGaAs₂ is a small ordered cell, which stands for a crystal whose mixed atoms are usually disordered. Its gap and band edges may differ from a random one's by a few tenths of an eV.", "Nothing tests how far the two crystals would react in time, or whether this interface could be grown. Other faces, endings or oxygen contents can give very different values."], "caution": "Some of these results are doubtful; see the notes after them.", "substrate": {"formula": "AlGaAs2", "space_group": "P-4m2", "lattice_lengths_A": [3.996, 3.996, 5.672], "face": "(100)", "cells_in_the_ending": 1, "outer_planes_before_relaxing": "AlAs, GaAs at 2.0 Å", "on_the_relaxed_bare_face": "each element's outermost atom lies at a depth of 0.0 Å for As, 0.7 Å for Al and 2.1 Å for Ga", "hse06_gap_eV": 1.75, "r2scan_rvv10_gap_without_spin_orbit_coupling_eV": 1.46, "spin_orbit_coupling_included": true, "bare_ionisation_energy_eV": 5.41, "bare_electron_affinity_eV": 3.66}, "film": {"formula": "Se", "space_group": "P3_121", "lattice_lengths_A": [4.312, 4.312, 5.031], "face": "(10-10)", "cells_in_the_ending": 1, "outer_planes_before_relaxing": "Se, Se at 0.9 Å, Se at 1.7 Å", "note": "The lattice lengths are the unstrained crystal's, and the bare levels the strained film's.", "hse06_gap_eV": 1.57, "r2scan_rvv10_gap_without_spin_orbit_coupling_eV": 1.09, "spin_orbit_coupling_included": true, "bare_ionisation_energy_eV": 5.36, "bare_electron_affinity_eV": 3.78}, "fit": "4 cells of Se(10-10) on 4 of AlGaAs₂(100), with [1-21-3] along [011], in 90.7 Å² and 168 atoms; the film is strained by +4.8% and −0.3% in the plane and −2.3% along its normal", "values": {"valence_offset_eV": 0.16, "conduction_offset_eV": -0.02, "work_of_separation_J_per_m2": 0.72, "shortest_distance_across_A": 2.35, "interface_dipole_eV": 0.1, "alignment": "between types I and II, as the two conduction edges are nearly level"}, "standard_errors": {}, "definitions": {"valence_offset_eV": "The film's valence edge less the substrate's.", "conduction_offset_eV": "The film's conduction edge less the substrate's.", "work_of_separation_J_per_m2": "The energy to part the interface into two relaxed slabs, with the film still strained.", "shortest_distance_across_A": "The shortest distance between an atom of the substrate and one of the film.", "interface_dipole_eV": "How far joining raises the film's levels against the substrate's, from where a common vacuum level puts them."}, "search": ["the learned potential PET-MAD, with D3's dispersion, relaxed 32 placings of 2 pairs of endings, and has a work of separation of 0.72 J/m² for this one", "AlGaAs₂ ends, before relaxing and in one cell of its face, in AlAs, GaAs at 2.0 Å", "Se ends, before relaxing and in one cell of its face, in Se, Se at 0.9 Å, Se at 1.7 Å", "AlGaAs₂'s indices are on its ordered cell's axes, and its (100) is the (110) face of its parent zincblende", "Se is chiral, and the search may have laid it in either hand"], "other_endings": ["in the same DFT with AlGaAs₂ ending in GaAs, AlAs at 2.0 Å, which ranks 0.34 J/m² behind: valence offset +0.19 eV, conduction offset +0.01 eV, dipole +0.04 eV and work of separation 0.38 J/m², with a bare ionisation energy of 5.51 eV for AlGaAs₂ and Se–As nearest across (its joined cell's furthest atom, of Se, moved 1.98 Å; less sure, for a rearranged joined cell and the start of a reaction or of mixing)"], "bonding": "shortest distance across 2.35 Å (Se–As, the film's atom first); contacts within 1.17 times their covalent radii and 0.7 Å of both atoms' shortest: Se–As 3.3 per nm² at 2.35–2.44 Å, Se–Al 4.4 per nm² at 2.36–2.52 Å", "structure": {"cell_A": [[3.996, 5.672, 0.0], [-11.988, 5.672, 0.0], [0.0, 0.0, 57.6]], "symbols": "Ga As Al As Ga As Al As Ga As Al As Ga As Al As Ga As Al As Ga As Al As Ga As Al As Ga As Al As Ga As Al As Ga As Al As Ga As Al As Ga As Al As Ga As Al As Ga As Al As Ga As Al As Ga As Al As Ga As Al As Ga As Al As Ga As Al As Ga As Al As Ga As Al As Ga As Al As Ga As Al As Ga As Al As Se Se Se Se Se Se Se Se Se Se Se Se Se Se Se Se Se Se Se Se Se Se Se Se Se Se Se Se Se Se Se Se Se Se Se Se Se Se Se Se Se Se Se Se Se Se Se Se Se Se Se Se Se Se Se Se Se Se Se Se Se Se Se Se Se Se Se Se Se Se Se Se", "substrate_atoms": 96, "positions_from_the_learned_potential_A": [[-7.99, 5.25, 7.37], [-6.0, 9.75, 6.68], [-5.99, 8.52, 8.81], [-7.99, 7.1, 8.93], [-7.99, 5.65, 10.93], [-5.99, 9.89, 10.88], [-5.99, 8.51, 12.9], [-7.99, 7.09, 12.9], [-7.99, 5.67, 14.9], [-5.99, 9.92, 14.9], [-5.99, 8.51, 16.9], [-7.99, 7.09, 16.9], [-7.99, 5.67, 18.9], [-5.99, 9.92, 18.9], [-5.99, 8.51, 20.9], [-7.99, 7.09, 20.9], [-7.99, 5.67, 22.89], [-5.99, 9.92, 22.89], [-5.97, 8.53, 24.92], [-7.98, 7.12, 24.88], [-7.98, 5.65, 26.83], [-5.98, 9.95, 26.96], [-5.83, 8.52, 28.99], [-7.94, 7.27, 28.69], [-4.0, 5.25, 7.37], [-6.0, 4.08, 6.68], [-5.99, 2.85, 8.81], [-4.0, 7.1, 8.93], [-3.99, 5.65, 10.93], [-5.99, 4.22, 10.88], [-2.0, 8.51, 12.9], [-4.0, 7.09, 12.9], [-4.0, 5.67, 14.9], [-5.99, 4.25, 14.9], [-2.0, 8.51, 16.9], [-4.0, 7.09, 16.9], [-4.0, 5.67, 18.9], [-5.99, 4.25, 18.9], [-2.0, 8.51, 20.9], [-4.0, 7.09, 20.9], [-4.0, 5.67, 22.89], [-5.99, 4.25, 22.89], [-2.02, 8.52, 24.92], [-4.01, 7.09, 24.87], [-4.03, 5.73, 26.9], [-5.99, 4.22, 26.97], [-2.23, 8.33, 28.88], [-4.11, 6.88, 28.99], [-7.99, 10.93, 7.37], [1.99, 4.08, 6.68], [2.0, 2.85, 8.81], [-0.0, 1.43, 8.93], [-7.99, 11.33, 10.93], [2.0, 4.22, 10.88], [2.0, 2.84, 12.9], [-0.0, 1.42, 12.9], [0.0, 0.0, 14.9], [2.0, 4.25, 14.9], [2.0, 2.84, 16.9], [-0.0, 1.42, 16.9], [0.0, 0.0, 18.9], [2.0, 4.25, 18.9], [2.0, 2.84, 20.9], [-0.0, 1.42, 20.9], [0.0, 0.0, 22.89], [2.0, 4.25, 22.89], [2.01, 2.85, 24.91], [-0.0, 1.47, 24.81], [-11.96, 5.67, 26.71], [2.02, 4.26, 26.96], [2.04, 2.95, 29.06], [0.06, 1.56, 28.55], [-0.0, 5.25, 7.37], [-2.0, 4.08, 6.68], [-2.0, 2.85, 8.81], [-0.0, 7.1, 8.93], [0.0, 5.65, 10.93], [-2.0, 4.22, 10.88], [-2.0, 2.84, 12.9], [-0.0, 7.09, 12.9], [-0.0, 5.67, 14.9], [-2.0, 4.25, 14.9], [-2.0, 2.84, 16.9], [-0.0, 7.09, 16.9], [-0.0, 5.67, 18.9], [-2.0, 4.25, 18.9], [-2.0, 2.84, 20.9], [-0.0, 7.09, 20.9], [-0.0, 5.67, 22.89], [-2.0, 4.25, 22.89], [-2.02, 2.85, 24.87], [-0.01, 7.1, 24.91], [0.01, 5.63, 26.87], [-2.03, 4.27, 26.85], [-2.0, 2.84, 28.82], [-0.02, 7.13, 28.85], [-9.5, 8.78, 50.92], [0.44, 3.99, 50.18], [-0.85, 2.18, 49.27], [1.94, 5.34, 47.18], [0.91, 2.01, 46.33], [-1.4, 4.42, 45.53], [-9.55, 8.89, 43.55], [0.41, 4.14, 42.68], [-0.9, 2.29, 41.88], [1.94, 5.35, 39.9], [0.91, 2.01, 39.03], [-1.4, 4.42, 38.23], [-9.55, 8.89, 36.26], [0.44, 4.21, 35.39], [-0.89, 2.39, 34.65], [-1.5, 1.11, 31.62], [1.98, 3.25, 31.44], [-2.06, 4.63, 30.35], [-3.5, 5.94, 50.92], [-5.56, 6.83, 50.18], [-6.84, 5.02, 49.27], [-4.05, 8.18, 47.18], [-5.08, 4.85, 46.33], [-7.4, 7.26, 45.53], [-3.56, 6.05, 43.55], [-5.58, 6.97, 42.68], [-6.9, 5.13, 41.88], [-4.06, 8.18, 39.9], [-5.08, 4.85, 39.03], [-7.4, 7.26, 38.23], [-3.56, 6.05, 36.26], [-5.61, 6.97, 35.39], [-6.92, 5.13, 34.6], [-4.24, 8.16, 32.41], [-5.06, 5.05, 32.04], [-7.63, 6.06, 30.69], [-8.5, 4.52, 50.92], [-10.55, 5.41, 50.18], [-7.84, 9.27, 49.27], [-9.04, 6.76, 47.18], [-6.08, 9.1, 46.33], [3.59, 5.84, 45.53], [-8.55, 4.64, 43.55], [-10.58, 5.56, 42.68], [-7.89, 9.38, 41.88], [-9.05, 6.76, 39.9], [-6.08, 9.1, 39.03], [3.59, 5.84, 38.23], [-8.55, 4.64, 36.26], [-10.59, 5.54, 35.34], [-7.93, 9.42, 34.57], [-9.51, 6.71, 32.01], [-6.01, 9.25, 31.32], [3.79, 5.48, 30.13], [-2.51, 1.69, 50.92], [-4.56, 2.57, 50.18], [-1.85, 6.44, 49.27], [-3.05, 3.92, 47.18], [-0.09, 6.27, 46.33], [-2.4, 8.67, 45.53], [-2.56, 1.8, 43.55], [-4.58, 2.72, 42.68], [-1.9, 6.55, 41.88], [-3.06, 3.93, 39.9], [-0.09, 6.27, 39.03], [-2.4, 8.67, 38.23], [-2.56, 1.8, 36.26], [-4.58, 2.78, 35.39], [-1.91, 6.64, 34.61], [-2.97, 4.06, 32.43], [0.36, 5.93, 30.93], [-6.12, 2.96, 31.36]], "relaxed_positions_A": [[-7.99, 5.25, 7.37], [-6.0, 9.75, 6.68], [-5.99, 8.52, 8.81], [-7.99, 7.1, 8.93], [-7.99, 5.65, 10.93], [-5.99, 9.89, 10.88], [-5.99, 8.51, 12.9], [-7.99, 7.09, 12.9], [-7.99, 5.67, 14.9], [-5.99, 9.92, 14.9], [-5.99, 8.51, 16.9], [-7.99, 7.09, 16.9], [-7.99, 5.67, 18.9], [-5.99, 9.92, 18.9], [-5.99, 8.51, 20.9], [-7.99, 7.09, 20.9], [-7.99, 5.67, 22.89], [-5.99, 9.92, 22.89], [-5.97, 8.53, 24.93], [-7.98, 7.11, 24.89], [-8.0, 5.68, 26.86], [-5.99, 9.94, 26.96], [-5.83, 8.51, 29.0], [-7.95, 7.3, 28.74], [-4.0, 5.25, 7.37], [-6.0, 4.08, 6.68], [-5.99, 2.85, 8.81], [-4.0, 7.1, 8.93], [-3.99, 5.65, 10.93], [-5.99, 4.22, 10.88], [-2.0, 8.51, 12.9], [-4.0, 7.09, 12.9], [-4.0, 5.67, 14.9], [-5.99, 4.25, 14.9], [-2.0, 8.51, 16.9], [-4.0, 7.09, 16.9], [-4.0, 5.67, 18.9], [-5.99, 4.25, 18.9], [-2.0, 8.51, 20.9], [-4.0, 7.09, 20.9], [-4.0, 5.67, 22.89], [-5.99, 4.25, 22.89], [-2.02, 8.53, 24.93], [-4.0, 7.08, 24.88], [-4.01, 5.74, 26.92], [-6.0, 4.26, 26.98], [-2.23, 8.35, 28.88], [-4.09, 6.89, 29.01], [-7.99, 10.93, 7.37], [1.99, 4.08, 6.68], [2.0, 2.85, 8.81], [-0.0, 1.43, 8.93], [-7.99, 11.33, 10.93], [2.0, 4.22, 10.88], [2.0, 2.84, 12.9], [0.0, 1.42, 12.9], [0.0, 0.0, 14.9], [2.0, 4.25, 14.9], [2.0, 2.84, 16.9], [0.0, 1.42, 16.9], [0.0, 0.0, 18.9], [2.0, 4.25, 18.9], [2.0, 2.84, 20.9], [0.0, 1.42, 20.9], [0.0, 0.0, 22.89], [2.0, 4.25, 22.89], [2.01, 2.85, 24.92], [-0.0, 1.46, 24.8], [-11.97, 5.66, 26.7], [2.0, 4.26, 26.96], [2.03, 2.98, 29.09], [0.1, 1.55, 28.54], [-0.0, 5.25, 7.37], [-2.0, 4.08, 6.68], [-2.0, 2.85, 8.81], [-0.0, 7.1, 8.93], [0.0, 5.65, 10.93], [-2.0, 4.22, 10.88], [-2.0, 2.84, 12.9], [0.0, 7.09, 12.9], [0.0, 5.67, 14.9], [-2.0, 4.25, 14.9], [-2.0, 2.84, 16.9], [0.0, 7.09, 16.9], [0.0, 5.67, 18.9], [-2.0, 4.25, 18.9], [-2.0, 2.84, 20.9], [0.0, 7.09, 20.9], [0.0, 5.67, 22.89], [-2.0, 4.25, 22.89], [-2.02, 2.85, 24.89], [-0.02, 7.1, 24.9], [-0.02, 5.63, 26.87], [-2.03, 4.24, 26.89], [-1.97, 2.79, 28.9], [-0.03, 7.14, 28.83], [-9.47, 8.67, 50.83], [0.47, 3.89, 50.08], [-0.82, 2.08, 49.17], [1.97, 5.24, 47.08], [0.94, 1.91, 46.24], [-1.37, 4.32, 45.43], [-9.52, 8.79, 43.46], [0.44, 4.04, 42.59], [-0.87, 2.19, 41.78], [1.96, 5.24, 39.81], [0.94, 1.91, 38.94], [-1.37, 4.32, 38.13], [-9.52, 8.79, 36.16], [0.44, 4.16, 35.38], [-0.85, 2.33, 34.58], [-1.51, 1.15, 31.55], [1.93, 3.27, 31.47], [-2.1, 4.65, 30.34], [-3.47, 5.84, 50.83], [-5.53, 6.72, 50.08], [-6.81, 4.91, 49.17], [-4.02, 8.07, 47.08], [-5.05, 4.74, 46.24], [-7.37, 7.15, 45.43], [-3.53, 5.95, 43.46], [-5.55, 6.87, 42.59], [-6.87, 5.03, 41.78], [-4.03, 8.08, 39.81], [-5.05, 4.74, 38.94], [-7.37, 7.15, 38.13], [-3.53, 5.95, 36.16], [-5.59, 6.91, 35.34], [-6.89, 5.05, 34.52], [-4.21, 8.13, 32.41], [-5.03, 5.12, 32.01], [-7.74, 5.98, 30.68], [-8.47, 4.42, 50.83], [-10.52, 5.3, 50.08], [-7.81, 9.17, 49.17], [-9.01, 6.65, 47.08], [-6.05, 9.0, 46.24], [3.62, 5.74, 45.43], [-8.52, 4.53, 43.46], [-10.55, 5.45, 42.59], [-7.87, 9.28, 41.78], [-9.02, 6.66, 39.81], [-6.05, 9.0, 38.94], [3.62, 5.74, 38.13], [-8.52, 4.53, 36.16], [-10.59, 5.48, 35.33], [-7.91, 9.35, 34.5], [-9.48, 6.77, 32.14], [-6.0, 9.21, 31.37], [3.81, 5.47, 30.14], [-2.48, 1.58, 50.83], [-4.53, 2.47, 50.08], [-1.82, 6.33, 49.17], [-3.02, 3.82, 47.08], [-0.06, 6.16, 46.24], [-2.37, 8.57, 45.43], [-2.53, 1.7, 43.46], [-4.55, 2.62, 42.59], [-1.87, 6.44, 41.78], [-3.03, 3.82, 39.81], [-0.06, 6.16, 38.94], [-2.37, 8.57, 38.13], [-2.53, 1.7, 36.16], [-4.57, 2.74, 35.36], [-1.88, 6.59, 34.53], [-2.95, 4.07, 32.46], [0.36, 5.92, 30.91], [-6.09, 3.0, 31.37]], "largest_force_eV_per_A": 0.035}, "notes_on_the_results": {"warnings": ["The joined cell has rearranged, moving an atom of Se in Se by 1.9 Å, and another search could end elsewhere.", "The crystals have begun to react or mix, and the values include that. These atoms have lost at least half of their shortest bonds to their own crystal, and are bonded to the other: 2 Se of Se (from Se to Al) and 2 Se of Se (from Se to As)."]}, "run_times": ["structure search with the learned potential PET-MAD and D3 (168 atoms): 471 s on 16 vCPUs (AMD EPYC).", "r²SCAN+rVV10 potentials and edges of a bulk crystal in our DFT code, 2 runs (3 to 4 atoms): 7 to 14 s each on 16 vCPUs (Intel Xeon).", "HSE06 band edges of a bulk crystal in our DFT code, 2 runs (3 to 4 atoms): 9 to 12 s each on 16 vCPUs (AMD EPYC).", "r²SCAN+rVV10 relaxation of a slab in our DFT code, 5 runs (72 to 168 atoms): 54 to 707 s each on 16 vCPUs (AMD EPYC).", "r²SCAN+rVV10 single point of a slab in our DFT code, 5 runs (72 to 168 atoms): 43 to 367 s each on 16 vCPUs (AMD EPYC, Intel Xeon)."]}